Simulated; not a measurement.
{"formula": "AcAg2O4", "space_group": "C2/c", "property": "effective masses", "method": {"name": "r²SCAN without spin–orbit coupling or phonons, as the bare bands' conductivity masses, averaged over each edge's carriers at 300 K", "program": "The DFT code and BoltzTraP2 26.3.1"}, "notes": ["A carrier's mass is the harmonic mean over directions.", "The distance to the next band is the least at one k-point, among the states within 0.1 eV of the edge.", "Spin–orbit coupling on its heavy atoms can change the masses markedly.", "The moments are held in their order, which a real crystal may have lost at 300 K. Another order, even of nearly the same energy, can halve or double a heavy mass.", "Coordinates of k are in the reciprocal axes of the conventional cell.", "The remaining notes are on the crystal's structure and ground state.", "r²SCAN can choose the wrong magnetic order, or give one to a crystal that really has none."], "caution": "Some of these results are doubtful; see the notes after them.", "structure": {"cell": {"a": 8.664, "b": 10.515, "c": 6.174, "beta": 133.64}, "sites": [["Ag", "4a", 0, 0, 0], ["Ag", "4c", 0.25, 0.25, 0], ["Ac", "4e", 0, 0.3756, 0.25], ["O", "8f", 0.1563, 0.1795, 0.1974], ["O", "8f", 0.2081, 0.4239, 0.093]], "relaxed_in": "r²SCAN", "starting_structure": "a guess, made by putting other elements into another crystal's structure, and relaxing or resizing it with learned potentials"}, "values": {"electron_mass_mₑ": 2.6, "electron_masses_by_direction_mₑ": {"along b": 1.6, "at 19° from c": 2.5, "at 19° from the normal to the bc plane": 9.3}, "electron_density_of_states_mass_mₑ": 3.4, "effective_density_of_conduction_states_at_300_K_per_cm3": 1.6e+20, "conduction_bottom_at": "zone-boundary point k = (0, 1, 0)", "distance_to_the_next_conduction_band_of_its_spin_eV": 0.13, "hole_mass_mₑ": 14, "hole_masses_by_direction_mₑ": {"along b": 11, "at 15° from the normal to the bc plane": 13, "at 15° from c": 28}, "hole_density_of_states_mass_mₑ": 14, "effective_density_of_valence_states_at_300_K_per_cm3": 1.4e+21, "valence_top_at": "Γ", "distance_to_the_next_valence_band_of_its_spin_eV": 0.91}, "ground_state": {"method": "r²SCAN", "program": "dft", "energy_above_hull_meV_per_atom": 0, "magnetic_order": "antiferromagnetic"}, "notes_on_the_results": {"notes": ["The gap of these bands, 0.49 eV, is well under HSE06's, 1.55, so their edges may be other states than the real ones, or have other shapes.", "The remaining notes are on the crystal's structure and ground state.", "Without a U, the gap in r²SCAN of a compound with moments on an open d shell can be several times too narrow."], "on_the_method": {"known_error": "We have no test on magnets or on bands as narrow as its holes', whose masses depend strongly on the functional, and whose real carriers often hop as small polarons."}}, "run_times": {"this_property": ["r²SCAN single point with band energies, 5 runs (14 atoms, 192 k-points, spin-polarised): from 45 s (bands at 263 k-points) to 3.9 min (bands at 320 k-points) on 16 vCPUs, summing to 10 min.", "BoltzTraP2, band interpolation and Boltzmann transport (14 atoms, 8 bands, 641 irreducible k-points): 9 s on 4 vCPUs (AMD EPYC).", "Together these used 2.7 vCPU-hours."]}}